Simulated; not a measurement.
{"series": "Thermal ALD from TiCpCl3 and Si2H6", "what_changes": "the film or its face", "about": "These values are gathered from the members' own records, and the series may have further members that aren't given here. A pair of members is compared in the methods that have both. The methods disagree on it if two put it in opposite orders, each by more than any stated margin, and it's otherwise too close to tell if one is within that margin. Signs are counted likewise. A percentage is null where the mean size is within the margin. Agreement between methods doesn't show that they're right.", "quantities": [{"quantity": "the lowest temperature at which one dose of the precursor by itself leaves a C atom a nm² in broken ligands, in K", "methods_and_checks": ["Our own mean-field simulations of thermal ALD on one face of the film, every 25 °C from 50 to 650 °C, with rate constants from plane-wave DFT: rev-vdW-DF2's structures and vibrations, and each functional's single points. Doses are 10 Pa of the precursor for 2 s and 100 Pa of each co-reactant for 10 s. optB88-vdW is close kin to rev-vdW-DF2, and RPBE has no dispersion, which can give a molecule a false barrier to landing. The model has only the film's own surface and buries free carbon only where a quantity says so, so it can miss the decomposition that ends a real window. It assumes that by-products never return, so that an uphill cycle can run, that a dose of Si or B limits itself, and that just one layer of a compound film can react in a cycle, and mixes freely. It also assumes that H and a co-reactant's own species don't crowd the precursor's, though in DFT's layers they do. Many windows rest on that, so a note gives rev-vdW-DF2's value with shared crowding where it differs. Each cycle has its own list of steps, whose choice can change a carbon-bearing precursor's growth hundreds of times, and decide whether there is any. A full layer can jam, since a step's products need their whole size in it, which can give a false lack of growth. Growth can be very sensitive to those sizes: making one residue 7% smaller cut one cycle's a hundredfold, and giving fragments that differ only in H their own sizes, in place of one, moved some onsets by over 200 K, in several functionals alike. Growth counts as the film's where it's near its composition, the precursor doesn't go on depositing with its residues, and no one foreign solid stays favoured, with over one atom a nm² of its foreign elements on the face, through all the doses (in unlimited growth, the precursor's) of the last cycle, or of most of the last ones where they swing. One usually is after some dose, so a real film may be impure. Growth doesn't count as self-limited where a longer dose of the precursor, or of a co-reactant with Al or Zn, was found to raise the deposit steeply, to several layers. All four functionals put every checked deposition from a halide, a carbonyl or RuO4 too far uphill, by about half of its enthalpy's mean size, so a lack of growth, or etching, may be false even where they agree. This model missed our pass mark against published processes (70% of each outcome right, and temperatures within 50 K, better than guessing their median and 75% in order). So did an earlier version, whose cases guided its changes. It ran at its own doses, on flat faces, and is fitted to no case, but wasn't built blind to any. Growth counted, self-limited or not, at any temperature that the paper tried, unless one foreign solid stayed favoured. The figures are rev-vdW-DF2's. Its new cases are too few for a pass. Of 6 processes that grew the metal, it grew it in 3, but all of those are just old cases with one more dose. In 6 that grew an oxide or a nitride, it grew no metal, but nothing else either. For 7 precursors, its temperatures of decomposition were a mean 219 K from the published ones (42% of the absolute temperature; +162 K with its sign), or 120 K (23%; +40 K) if their carbon can become graphite, against 85 K for guessing their median. Many of the published ones are only upper bounds, and one is disputed. On the old cases, which are no test of the changes, it grew the metal in 19 of the 24 that did (RPBE in 4, and rev-vdW-DF2 in 2 if every adsorbate crowds every other), and wrongly in 3 of the 11 that didn't. It was off by 78 K (16%; +58 K) in 18 lowest reported temperatures of growth, against 47 K for guessing, and by 267 K (50%; +255 K) in 8 of decomposition, or 126 K (24%; +37 K) with graphite, against 86 K. Temperatures outside 50 to 650 °C count as those ends, and without graphite 9 of the 15 precursors didn't decompose below 650 °C. Most of the processes that grew the metal burn the ligands of Ru, Rh or Ir, and none confirms the model's growth from a chloride, or of a silicide or an aluminide. The model also missed our pass mark on published processes for Co, Cu, Ni, Pt, W and four nitrides, with no silicide or aluminide among them. They were listed beforehand, but the model was then changed after runs on closely related cycles, and a few weren't calculated. In rev-vdW-DF2 it grew the metal in 13 of 15 that did (7 if every adsorbate crowds every other, and 4 in RPBE), though two of those were only a Cu precursor's own decomposition. The count stayed at 13 until more of nitrogen's steps were added, which made it 14, but that came after these results had been seen, so the gain is no test. It grew the metal in just 2 of 12 more that had been set aside as poorer tests. It grew a conducting nitride in 2 of 10 that did, and only from 450 °C. Of 28 that gave an oxide, another nitride or nothing, it wrongly grew the conductor in 11 (4 with that crowding), and nothing in 14. With O₂ or O₃ as the only co-reactant, all 12 processes of Co, Cu, Ni and W really gave oxides, but it gave the metal in 7. It was off by a mean 122 K (23% of the absolute temperature; +89 K with its sign) in 11 lowest reported temperatures of growth, most of all on the nitrides, against 79 K for guessing their median. In 11 temperatures of decomposition, many only bounds and none on Cu or Ni, it was off by 264 K (51%; +264 K), or 135 K (26%; +84 K) with graphite, against 66 K. Those figures count as 650 °C the 2 that didn't grow below that, and the 7 that didn't decompose (1 with graphite)."], "members": [{"member": "C49-TiSi₂(021)", "note": "None up to 923 K in RPBE. With shared crowding, 798 K. The precursor's carbon has no sink in the model's main runs, so any that stays shuts the face, and limits the growth by assumption. A lack of deposition by the precursor alone, or a window's upper end, is therefore no sign that it's stable. In the other limit, if its carbon can also become graphite with no barrier, which may be too easy, the precursor alone first goes on depositing at 475 °C in rev-vdW-DF2. Only bare C atoms and chains become graphite, so any other fragments can jam the face, and delay that by over 100 K.", "rev-vdW-DF2": 598.0, "r²SCAN+rVV10": 598.0, "optB88-vdW": 573.0}, {"member": "C54-TiSi₂(111)", "note": "None up to 923 K in RPBE. The precursor's carbon has no sink in the model's main runs, so any that stays shuts the face, and limits the growth by assumption. A lack of deposition by the precursor alone, or a window's upper end, is therefore no sign that it's stable. In the other limit, if its carbon can also become graphite with no barrier, which may be too easy, the precursor alone first goes on depositing at 475 °C in rev-vdW-DF2. Only bare C atoms and chains become graphite, so any other fragments can jam the face, and delay that by over 100 K.", "rev-vdW-DF2": 623.0, "r²SCAN+rVV10": 648.0}, {"member": "C54-TiSi₂(131)", "note": "With shared crowding, 573 K. The precursor's carbon has no sink in the model's main runs, so any that stays shuts the face, and limits the growth by assumption. A lack of deposition by the precursor alone, or a window's upper end, is therefore no sign that it's stable. In the other limit, if its carbon can also become graphite with no barrier, which may be too easy, the precursor alone first goes on depositing at 425 °C in rev-vdW-DF2. Only bare C atoms and chains become graphite, so any other fragments can jam the face, and delay that by over 100 K.", "rev-vdW-DF2": 423.0, "optB88-vdW": 423.0, "RPBE": 573.0}, {"member": "TiSi(210)", "note": "With shared crowding, 448 K. The precursor's carbon has no sink in the model's main runs, so any that stays shuts the face, and limits the growth by assumption. A lack of deposition by the precursor alone, or a window's upper end, is therefore no sign that it's stable. In the other limit, if its carbon can also become graphite with no barrier, which may be too easy, the precursor alone first goes on depositing at 350 °C in rev-vdW-DF2. Only bare C atoms and chains become graphite, so any other fragments can jam the face, and delay that by over 100 K.", "r²SCAN+rVV10": 448.0, "RPBE": 748.0}, {"member": "Ti₅Si₃(0001)", "note": "Perhaps lower in rev-vdW-DF2, r²SCAN+rVV10, optB88-vdW and RPBE. The precursor's carbon has no sink in the model's main runs, so any that stays shuts the face, and limits the growth by assumption. A lack of deposition by the precursor alone, or a window's upper end, is therefore no sign that it's stable. In the other limit, if its carbon can also become graphite with no barrier, which may be too easy, the precursor alone still stops up to 650 °C in rev-vdW-DF2. Other residues, or fragments that don't reach bare C, can still shut the face, so that is no sign of stability either.", "rev-vdW-DF2": 323.0, "r²SCAN+rVV10": 323.0, "optB88-vdW": 323.0, "RPBE": 323.0}]}, {"quantity": "the lowest temperature at which the precursor by itself goes on depositing if its carbon can also become graphite with no barrier, in K", "methods_and_checks": ["Our own mean-field simulations of thermal ALD on one face of the film, every 25 °C from 50 to 650 °C, with rate constants from plane-wave DFT: rev-vdW-DF2's structures and vibrations, and each functional's single points. Doses are 10 Pa of the precursor for 2 s and 100 Pa of each co-reactant for 10 s. optB88-vdW is close kin to rev-vdW-DF2, and RPBE has no dispersion, which can give a molecule a false barrier to landing. The model has only the film's own surface and buries free carbon only where a quantity says so, so it can miss the decomposition that ends a real window. It assumes that by-products never return, so that an uphill cycle can run, that a dose of Si or B limits itself, and that just one layer of a compound film can react in a cycle, and mixes freely. It also assumes that H and a co-reactant's own species don't crowd the precursor's, though in DFT's layers they do. Many windows rest on that, so a note gives rev-vdW-DF2's value with shared crowding where it differs. Each cycle has its own list of steps, whose choice can change a carbon-bearing precursor's growth hundreds of times, and decide whether there is any. A full layer can jam, since a step's products need their whole size in it, which can give a false lack of growth. Growth can be very sensitive to those sizes: making one residue 7% smaller cut one cycle's a hundredfold, and giving fragments that differ only in H their own sizes, in place of one, moved some onsets by over 200 K, in several functionals alike. Growth counts as the film's where it's near its composition, the precursor doesn't go on depositing with its residues, and no one foreign solid stays favoured, with over one atom a nm² of its foreign elements on the face, through all the doses (in unlimited growth, the precursor's) of the last cycle, or of most of the last ones where they swing. One usually is after some dose, so a real film may be impure. Growth doesn't count as self-limited where a longer dose of the precursor, or of a co-reactant with Al or Zn, was found to raise the deposit steeply, to several layers. All four functionals put every checked deposition from a halide, a carbonyl or RuO4 too far uphill, by about half of its enthalpy's mean size, so a lack of growth, or etching, may be false even where they agree. This model missed our pass mark against published processes (70% of each outcome right, and temperatures within 50 K, better than guessing their median and 75% in order). So did an earlier version, whose cases guided its changes. It ran at its own doses, on flat faces, and is fitted to no case, but wasn't built blind to any. Growth counted, self-limited or not, at any temperature that the paper tried, unless one foreign solid stayed favoured. The figures are rev-vdW-DF2's. Its new cases are too few for a pass. Of 6 processes that grew the metal, it grew it in 3, but all of those are just old cases with one more dose. In 6 that grew an oxide or a nitride, it grew no metal, but nothing else either. For 7 precursors, its temperatures of decomposition were a mean 219 K from the published ones (42% of the absolute temperature; +162 K with its sign), or 120 K (23%; +40 K) if their carbon can become graphite, against 85 K for guessing their median. Many of the published ones are only upper bounds, and one is disputed. On the old cases, which are no test of the changes, it grew the metal in 19 of the 24 that did (RPBE in 4, and rev-vdW-DF2 in 2 if every adsorbate crowds every other), and wrongly in 3 of the 11 that didn't. It was off by 78 K (16%; +58 K) in 18 lowest reported temperatures of growth, against 47 K for guessing, and by 267 K (50%; +255 K) in 8 of decomposition, or 126 K (24%; +37 K) with graphite, against 86 K. Temperatures outside 50 to 650 °C count as those ends, and without graphite 9 of the 15 precursors didn't decompose below 650 °C. Most of the processes that grew the metal burn the ligands of Ru, Rh or Ir, and none confirms the model's growth from a chloride, or of a silicide or an aluminide. The model also missed our pass mark on published processes for Co, Cu, Ni, Pt, W and four nitrides, with no silicide or aluminide among them. They were listed beforehand, but the model was then changed after runs on closely related cycles, and a few weren't calculated. In rev-vdW-DF2 it grew the metal in 13 of 15 that did (7 if every adsorbate crowds every other, and 4 in RPBE), though two of those were only a Cu precursor's own decomposition. The count stayed at 13 until more of nitrogen's steps were added, which made it 14, but that came after these results had been seen, so the gain is no test. It grew the metal in just 2 of 12 more that had been set aside as poorer tests. It grew a conducting nitride in 2 of 10 that did, and only from 450 °C. Of 28 that gave an oxide, another nitride or nothing, it wrongly grew the conductor in 11 (4 with that crowding), and nothing in 14. With O₂ or O₃ as the only co-reactant, all 12 processes of Co, Cu, Ni and W really gave oxides, but it gave the metal in 7. It was off by a mean 122 K (23% of the absolute temperature; +89 K with its sign) in 11 lowest reported temperatures of growth, most of all on the nitrides, against 79 K for guessing their median. In 11 temperatures of decomposition, many only bounds and none on Cu or Ni, it was off by 264 K (51%; +264 K), or 135 K (26%; +84 K) with graphite, against 66 K. Those figures count as 650 °C the 2 that didn't grow below that, and the 7 that didn't decompose (1 with graphite)."], "members": [{"member": "C49-TiSi₂(021)", "note": "No temperature can be given in RPBE. The precursor's carbon has no sink in the model's main runs, so any that stays shuts the face, and limits the growth by assumption. A lack of deposition by the precursor alone, or a window's upper end, is therefore no sign that it's stable. In the other limit, if its carbon can also become graphite with no barrier, which may be too easy, the precursor alone first goes on depositing at 475 °C in rev-vdW-DF2. Only bare C atoms and chains become graphite, so any other fragments can jam the face, and delay that by over 100 K.", "rev-vdW-DF2": 748.0, "r²SCAN+rVV10": 623.0, "optB88-vdW": 573.0}, {"member": "C54-TiSi₂(111)", "note": "No temperature can be given in RPBE. With shared crowding, 923 K. The precursor's carbon has no sink in the model's main runs, so any that stays shuts the face, and limits the growth by assumption. A lack of deposition by the precursor alone, or a window's upper end, is therefore no sign that it's stable. In the other limit, if its carbon can also become graphite with no barrier, which may be too easy, the precursor alone first goes on depositing at 475 °C in rev-vdW-DF2. Only bare C atoms and chains become graphite, so any other fragments can jam the face, and delay that by over 100 K.", "rev-vdW-DF2": 748.0, "r²SCAN+rVV10": 773.0, "optB88-vdW": 723.0}, {"member": "C54-TiSi₂(131)", "note": "The precursor's carbon has no sink in the model's main runs, so any that stays shuts the face, and limits the growth by assumption. A lack of deposition by the precursor alone, or a window's upper end, is therefore no sign that it's stable. In the other limit, if its carbon can also become graphite with no barrier, which may be too easy, the precursor alone first goes on depositing at 425 °C in rev-vdW-DF2. Only bare C atoms and chains become graphite, so any other fragments can jam the face, and delay that by over 100 K.", "rev-vdW-DF2": 698.0, "r²SCAN+rVV10": 748.0, "optB88-vdW": 698.0, "RPBE": 748.0}, {"member": "TiSi(210)", "note": "The precursor's carbon has no sink in the model's main runs, so any that stays shuts the face, and limits the growth by assumption. A lack of deposition by the precursor alone, or a window's upper end, is therefore no sign that it's stable. In the other limit, if its carbon can also become graphite with no barrier, which may be too easy, the precursor alone first goes on depositing at 350 °C in rev-vdW-DF2. Only bare C atoms and chains become graphite, so any other fragments can jam the face, and delay that by over 100 K.", "rev-vdW-DF2": 623.0, "r²SCAN+rVV10": 648.0, "optB88-vdW": 623.0, "RPBE": 773.0}, {"member": "Ti₅Si₃(0001)", "note": "No temperature can be given in rev-vdW-DF2, r²SCAN+rVV10, optB88-vdW and RPBE. The precursor's carbon has no sink in the model's main runs, so any that stays shuts the face, and limits the growth by assumption. A lack of deposition by the precursor alone, or a window's upper end, is therefore no sign that it's stable. In the other limit, if its carbon can also become graphite with no barrier, which may be too easy, the precursor alone still stops up to 650 °C in rev-vdW-DF2. Other residues, or fragments that don't reach bare C, can still shut the face, so that is no sign of stability either."}], "agreement": {"margin": 25.0, "all methods but RPBE": {"on_each_member's_sign": {"agree": 4, "disagree": 0}, "on_each_pair's_order": {"agree": 2, "disagree": 2, "too_close_to_tell": 2}}, "all methods": {"on_each_member's_sign": {"agree": 4, "disagree": 0}, "on_each_pair's_order": {"agree": 1, "disagree": 2, "too_close_to_tell": 3}}, "r²SCAN+rVV10 against rev-vdW-DF2": {"on_each_member's_sign": {"agree": 4, "disagree": 0}, "on_each_pair's_order": {"agree": 2, "disagree": 1, "too_close_to_tell": 3}, "mean_difference": -6.25, "mean_absolute_difference_as_percent_of_the_mean_size": 8.0, "mean_absolute_difference_in_changes_between_members_as_percent_of_their_mean_size": 123.5}, "optB88-vdW against rev-vdW-DF2": {"on_each_member's_sign": {"agree": 4, "disagree": 0}, "on_each_pair's_order": {"agree": 2, "disagree": 2, "too_close_to_tell": 2}, "mean_difference": -50.0, "mean_absolute_difference_as_percent_of_the_mean_size": 7.1, "mean_absolute_difference_in_changes_between_members_as_percent_of_their_mean_size": 129.4}, "RPBE against rev-vdW-DF2": {"on_each_member's_sign": {"agree": 2, "disagree": 0}, "on_each_pair's_order": {"agree": 0, "disagree": 0, "too_close_to_tell": 1}, "mean_difference": 100.0, "mean_absolute_difference_as_percent_of_the_mean_size": 15.1, "mean_absolute_difference_in_changes_between_members_as_percent_of_their_mean_size": 133.3}}}, {"quantity": "the width of the film's window of self-limited growth up to 400 °C, in K (25 for each temperature in it)", "methods_and_checks": ["Our own mean-field simulations of thermal ALD on one face of the film, every 25 °C from 50 to 650 °C, with rate constants from plane-wave DFT: rev-vdW-DF2's structures and vibrations, and each functional's single points. Doses are 10 Pa of the precursor for 2 s and 100 Pa of each co-reactant for 10 s. optB88-vdW is close kin to rev-vdW-DF2, and RPBE has no dispersion, which can give a molecule a false barrier to landing. The model has only the film's own surface and buries free carbon only where a quantity says so, so it can miss the decomposition that ends a real window. It assumes that by-products never return, so that an uphill cycle can run, that a dose of Si or B limits itself, and that just one layer of a compound film can react in a cycle, and mixes freely. It also assumes that H and a co-reactant's own species don't crowd the precursor's, though in DFT's layers they do. Many windows rest on that, so a note gives rev-vdW-DF2's value with shared crowding where it differs. Each cycle has its own list of steps, whose choice can change a carbon-bearing precursor's growth hundreds of times, and decide whether there is any. A full layer can jam, since a step's products need their whole size in it, which can give a false lack of growth. Growth can be very sensitive to those sizes: making one residue 7% smaller cut one cycle's a hundredfold, and giving fragments that differ only in H their own sizes, in place of one, moved some onsets by over 200 K, in several functionals alike. Growth counts as the film's where it's near its composition, the precursor doesn't go on depositing with its residues, and no one foreign solid stays favoured, with over one atom a nm² of its foreign elements on the face, through all the doses (in unlimited growth, the precursor's) of the last cycle, or of most of the last ones where they swing. One usually is after some dose, so a real film may be impure. Growth doesn't count as self-limited where a longer dose of the precursor, or of a co-reactant with Al or Zn, was found to raise the deposit steeply, to several layers. All four functionals put every checked deposition from a halide, a carbonyl or RuO4 too far uphill, by about half of its enthalpy's mean size, so a lack of growth, or etching, may be false even where they agree. This model missed our pass mark against published processes (70% of each outcome right, and temperatures within 50 K, better than guessing their median and 75% in order). So did an earlier version, whose cases guided its changes. It ran at its own doses, on flat faces, and is fitted to no case, but wasn't built blind to any. Growth counted, self-limited or not, at any temperature that the paper tried, unless one foreign solid stayed favoured. The figures are rev-vdW-DF2's. Its new cases are too few for a pass. Of 6 processes that grew the metal, it grew it in 3, but all of those are just old cases with one more dose. In 6 that grew an oxide or a nitride, it grew no metal, but nothing else either. For 7 precursors, its temperatures of decomposition were a mean 219 K from the published ones (42% of the absolute temperature; +162 K with its sign), or 120 K (23%; +40 K) if their carbon can become graphite, against 85 K for guessing their median. Many of the published ones are only upper bounds, and one is disputed. On the old cases, which are no test of the changes, it grew the metal in 19 of the 24 that did (RPBE in 4, and rev-vdW-DF2 in 2 if every adsorbate crowds every other), and wrongly in 3 of the 11 that didn't. It was off by 78 K (16%; +58 K) in 18 lowest reported temperatures of growth, against 47 K for guessing, and by 267 K (50%; +255 K) in 8 of decomposition, or 126 K (24%; +37 K) with graphite, against 86 K. Temperatures outside 50 to 650 °C count as those ends, and without graphite 9 of the 15 precursors didn't decompose below 650 °C. Most of the processes that grew the metal burn the ligands of Ru, Rh or Ir, and none confirms the model's growth from a chloride, or of a silicide or an aluminide. The model also missed our pass mark on published processes for Co, Cu, Ni, Pt, W and four nitrides, with no silicide or aluminide among them. They were listed beforehand, but the model was then changed after runs on closely related cycles, and a few weren't calculated. In rev-vdW-DF2 it grew the metal in 13 of 15 that did (7 if every adsorbate crowds every other, and 4 in RPBE), though two of those were only a Cu precursor's own decomposition. The count stayed at 13 until more of nitrogen's steps were added, which made it 14, but that came after these results had been seen, so the gain is no test. It grew the metal in just 2 of 12 more that had been set aside as poorer tests. It grew a conducting nitride in 2 of 10 that did, and only from 450 °C. Of 28 that gave an oxide, another nitride or nothing, it wrongly grew the conductor in 11 (4 with that crowding), and nothing in 14. With O₂ or O₃ as the only co-reactant, all 12 processes of Co, Cu, Ni and W really gave oxides, but it gave the metal in 7. It was off by a mean 122 K (23% of the absolute temperature; +89 K with its sign) in 11 lowest reported temperatures of growth, most of all on the nitrides, against 79 K for guessing their median. In 11 temperatures of decomposition, many only bounds and none on Cu or Ni, it was off by 264 K (51%; +264 K), or 135 K (26%; +84 K) with graphite, against 66 K. Those figures count as 650 °C the 2 that didn't grow below that, and the 7 that didn't decompose (1 with graphite)."], "members": [{"member": "C49-TiSi₂(021)", "note": "The precursor's carbon has no sink in the model's main runs, so any that stays shuts the face, and limits the growth by assumption. A lack of deposition by the precursor alone, or a window's upper end, is therefore no sign that it's stable. In the other limit, if its carbon can also become graphite with no barrier, which may be too easy, the precursor alone first goes on depositing at 475 °C in rev-vdW-DF2. Only bare C atoms and chains become graphite, so any other fragments can jam the face, and delay that by over 100 K.", "rev-vdW-DF2": 0.0, "r²SCAN+rVV10": 0.0, "optB88-vdW": 0.0, "RPBE": 0.0}, {"member": "C54-TiSi₂(111)", "note": "The precursor's carbon has no sink in the model's main runs, so any that stays shuts the face, and limits the growth by assumption. A lack of deposition by the precursor alone, or a window's upper end, is therefore no sign that it's stable. In the other limit, if its carbon can also become graphite with no barrier, which may be too easy, the precursor alone first goes on depositing at 475 °C in rev-vdW-DF2. Only bare C atoms and chains become graphite, so any other fragments can jam the face, and delay that by over 100 K. Near or below the simulated amounts of Si*, DFT's layers rebuild the face or react, so their saturation is unsure, and a real face may go on reacting.", "rev-vdW-DF2": 0.0, "r²SCAN+rVV10": 0.0, "optB88-vdW": 0.0, "RPBE": 0.0}, {"member": "C54-TiSi₂(131)", "note": "The precursor's carbon has no sink in the model's main runs, so any that stays shuts the face, and limits the growth by assumption. A lack of deposition by the precursor alone, or a window's upper end, is therefore no sign that it's stable. In the other limit, if its carbon can also become graphite with no barrier, which may be too easy, the precursor alone first goes on depositing at 425 °C in rev-vdW-DF2. Only bare C atoms and chains become graphite, so any other fragments can jam the face, and delay that by over 100 K. Near or below the simulated amounts of Si*, DFT's layers rebuild the face or react, so their saturation is unsure, and a real face may go on reacting.", "rev-vdW-DF2": 0.0, "r²SCAN+rVV10": 0.0, "optB88-vdW": 0.0, "RPBE": 0.0}, {"member": "TiSi(210)", "note": "The precursor's carbon has no sink in the model's main runs, so any that stays shuts the face, and limits the growth by assumption. A lack of deposition by the precursor alone, or a window's upper end, is therefore no sign that it's stable. In the other limit, if its carbon can also become graphite with no barrier, which may be too easy, the precursor alone first goes on depositing at 350 °C in rev-vdW-DF2. Only bare C atoms and chains become graphite, so any other fragments can jam the face, and delay that by over 100 K. ", "rev-vdW-DF2": 0.0, "r²SCAN+rVV10": 0.0, "optB88-vdW": 0.0, "RPBE": 0.0}, {"member": "Ti₅Si₃(0001)", "note": "The precursor's carbon has no sink in the model's main runs, so any that stays shuts the face, and limits the growth by assumption. A lack of deposition by the precursor alone, or a window's upper end, is therefore no sign that it's stable. In the other limit, if its carbon can also become graphite with no barrier, which may be too easy, the precursor alone still stops up to 650 °C in rev-vdW-DF2. Other residues, or fragments that don't reach bare C, can still shut the face, so that is no sign of stability either.", "rev-vdW-DF2": 0.0, "r²SCAN+rVV10": 0.0, "optB88-vdW": 0.0, "RPBE": 0.0}], "agreement": {"margin": 25.0, "all methods but RPBE": {"on_each_member's_sign": {"agree": 0, "disagree": 0, "too_close_to_tell": 5}, "on_each_pair's_order": {"agree": 0, "disagree": 0, "too_close_to_tell": 10}}, "all methods": {"on_each_member's_sign": {"agree": 0, "disagree": 0, "too_close_to_tell": 5}, "on_each_pair's_order": {"agree": 0, "disagree": 0, "too_close_to_tell": 10}}, "r²SCAN+rVV10 against rev-vdW-DF2": {"on_each_member's_sign": {"agree": 0, "disagree": 0, "too_close_to_tell": 5}, "on_each_pair's_order": {"agree": 0, "disagree": 0, "too_close_to_tell": 10}, "mean_difference": 0.0, "mean_absolute_difference_as_percent_of_the_mean_size": null, "mean_absolute_difference_in_changes_between_members_as_percent_of_their_mean_size": null}, "optB88-vdW against rev-vdW-DF2": {"on_each_member's_sign": {"agree": 0, "disagree": 0, "too_close_to_tell": 5}, "on_each_pair's_order": {"agree": 0, "disagree": 0, "too_close_to_tell": 10}, "mean_difference": 0.0, "mean_absolute_difference_as_percent_of_the_mean_size": null, "mean_absolute_difference_in_changes_between_members_as_percent_of_their_mean_size": null}, "RPBE against rev-vdW-DF2": {"on_each_member's_sign": {"agree": 0, "disagree": 0, "too_close_to_tell": 5}, "on_each_pair's_order": {"agree": 0, "disagree": 0, "too_close_to_tell": 10}, "mean_difference": 0.0, "mean_absolute_difference_as_percent_of_the_mean_size": null, "mean_absolute_difference_in_changes_between_members_as_percent_of_their_mean_size": null}}}]}